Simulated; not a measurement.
{"formula": "Cs4PbMg3F12", "space_group": "R-3m", "property": "orbital make-up of the electronic states", "method": {"name": "r²SCAN, with Löwdin's projections of the states", "program": "our DFT code", "known_error": "In our tests on 61 crystals, our DFT code and VASP agreed within 0.05 eV on a centre and 1 point on a share nine times in ten, but another choice of orbitals often changes a share by 10 to 60% of itself, and typically moves a centre by 0.1 eV, or by 0.3 for an early metal's d and 0.7 for a metal's p."}, "notes": ["Our DFT code projects the states on free atoms' orbitals, made orthogonal by Löwdin's method, and our own script averages over energy, so counts and shares are approximate.", "A shell's centre is the mean energy of the middle 80% of its filled states, over all its element's atoms, and its marks are the means around their 10% and 90% points. Its count includes its share of the bonds, so a formally empty shell has one too.", "What a shell has below the lowest energy that is counted, as in the 2s bands of N, O and F, is left out, so its count can be short.", "Energies are from the valence-band top, and states are counted down to −12 eV, or −17 for Cs 5p and Pb 6s. A shell may have gaps between its marks, so its centre is a mean and needn't be a level. Weight in a distant band can pull a mark far out, and the centre too.", "The shares of the highest filled and the lowest empty state are means over any states that are degenerate with them. Those within 0.3 eV can differ, since a flatter band nearby can outweigh that state.", "The rest of the states lies in shells that aren't named, such as most elements' outer s, or in no orbital, as between the atoms. Most metals' empty p shells aren't projected on, so their neighbours' counts and shares take in part of that weight.", "The empty d shell of Cs isn't projected on, so the other atoms' shares take in part of that weight.", "These states are calculated without spin–orbit coupling, which would split Cs 5p and Pb 6p.", "The remaining notes are on the crystal's structure and ground state.", "Without spin–orbit coupling, the gap in r²SCAN of a halide of Tl or Pb is typically about 10% too narrow.", "With spin–orbit coupling a gap in r²SCAN is usually too narrow, so it needn't be nearer the real one than the gap without."], "values": {"filled_shells": {"Cs 5p": {"electrons_per_atom": 5.9, "centre_eV": -5.67, "lower_mark_eV": -6.0, "upper_mark_eV": -4.6}, "Pb 6s": {"electrons_per_atom": 1.9, "centre_eV": -4.15, "lower_mark_eV": -6.5, "upper_mark_eV": 0.0}, "Pb 6p": {"electrons_per_atom": 0.7, "centre_eV": -3.48, "lower_mark_eV": -5.6, "upper_mark_eV": -2.2}, "F 2p": {"electrons_per_atom": 5.8, "centre_eV": -2.19, "lower_mark_eV": -3.6, "upper_mark_eV": -1.4}}, "shares_within_0.3_eV_of_the_valence_band_top_percent": {"F 2p": 62, "Pb 6s": 34, "the rest": 4}, "shares_within_0.3_eV_of_the_conduction_band_bottom_percent": {"Pb 6p": 67, "F 2p": 7, "the rest": 27}, "shares_of_the_highest_filled_state_percent": {"F 2p": 63, "Pb 6s": 35, "the rest": 2}, "shares_of_the_lowest_empty_state_percent": {"Pb 6p": 61, "F 2p": 5, "the rest": 34}}, "structure": {"cell": {"a": 6.347, "c": 30.641}, "sites": [["Cs", "6c", 0, 0, 0.1321], ["Cs", "6c", 0, 0, 0.282], ["Pb", "3a", 0, 0, 0], ["Mg", "3b", 0, 0, 0.5], ["Mg", "6c", 0, 0, 0.412], ["F", "18h", 0.1369, 0.8631, 0.4578], ["F", "18h", 0.1514, 0.8486, 0.6213]], "relaxed_in": "r²SCAN", "starting_structure": "a guess, made by putting other elements into another crystal's structure, and relaxing or resizing it with learned potentials"}, "ground_state": {"method": "r²SCAN", "program": "our DFT code", "energy_above_hull_meV_per_atom": 0, "magnetic_order": "none"}, "notes_on_the_results": {"notes": ["The highest energy at which Cs 5p holds most of the states is −5.29 eV, and the next band begins 1.25 eV above that."]}, "run_times": {"this_property": ["Our DFT code, r²SCAN single point with density of states (20 atoms, 5×5×5 k-mesh, 10×10×10 k-mesh for the density of states): 18 s on 16 vCPUs (AMD EPYC)."]}}